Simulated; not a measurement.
{"formula": "MgMo6Te6", "space_group": "C2/m", "property": "plasma frequency and Fermi velocity", "method": {"name": "r²SCAN+rVV10", "program": "The DFT code and BoltzTraP2 26.3.1", "known_error": "In our tests on 28 metals, its plasma frequencies missed the measured ones by 13% in the median and were mostly too high, most of all in the magnets Fe and FeSn, at 1.7 and 2.6 times the measured."}, "notes": ["BoltzTraP2 interpolated the bands from 1318 irreducible k-points. The sums over the Fermi surface are at 300 K, without spin–orbit coupling. The plasma frequency is Drude's, unscreened. All electrons are taken to have one mean free path λ, which isn't calculated. Correlations that make electrons heavier are left out."], "caution": "Some of these results are doubtful; see the notes after them.", "values": {"plasma_frequency_eV": 1.67, "rms_fermi_velocity_1e5_m_per_s": 3.92, "resistivity_times_mean_free_path_1e-16_ohm_m2": 94.6, "lowest_plasma_frequency_eV": 0.32, "highest_plasma_frequency_eV": 2.83, "resistivity_times_mean_free_path_along_best_axis_1e-16_ohm_m2": 35.7, "resistivity_times_mean_free_path_along_worst_axis_1e-16_ohm_m2": null}, "structure": {"cell": {"a": 17.92, "b": 4.55, "c": 9.359, "beta": 120.63}, "sites": [["Mg", "2a", 0, 0, 0], ["Mo", "4i", 0.1529, 0, 0.378], ["Mo", "4i", 0.2861, 0, 0.6871], ["Mo", "4i", 0.3125, 0, 0.4351], ["Te", "4i", 0.1192, 0, 0.6399], ["Te", "4i", 0.1783, 0, 0.0966], ["Te", "4i", 0.4641, 0, 0.7526]], "relaxed_in": "r²SCAN+rVV10", "starting_structure": "a guess, made by putting other elements into another crystal's structure, and relaxing or resizing it with learned potentials"}, "ground_state": {"method": "r²SCAN+rVV10", "program": "dft", "energy_above_hull_meV_per_atom": 0, "magnetic_order": "none"}, "notes_on_the_results": {"notes": ["The plasma frequency is 2.83 eV along b, 0.49 at 15° from the normal to the ab plane and 0.32 at 15° from a, with a root mean square of 1.67. On their own k-mesh, these sums have 0.17 states per eV and atom at the Fermi level.", "The resistivity times λ is 35.7 × 10⁻¹⁶ Ω m² along b, 356 at 13° from the normal to the ab plane and 1100 at 13° from a, with a harmonic mean of 94.6. A product of over 999 isn't given as a value, since it is only rough, and the k-mesh's noise can make it far too low.", "Its free electrons move almost only along one direction. Such a metal often opens a gap by a Peierls distortion, which needs a larger cell or less symmetry than the relaxation allows."]}, "run_times": {"this_property": ["r²SCAN+rVV10 single point with band energies, 7 runs (13 atoms, 135 k-points): from 16 s (bands at 64 k-points) to 77 s (bands at 1,318 k-points) on 16 vCPUs (AMD EPYC), summing to 4.6 min.", "BoltzTraP2, band interpolation and Boltzmann transport, 4 runs (13 atoms, 4 bands): from 2 s (64 irreducible k-points) to 9 s (1,318 irreducible k-points) on 4 vCPUs (AMD EPYC), summing to 18 s.", "Together these used 75 vCPU-minutes."]}}